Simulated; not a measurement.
{"series": "Adsorption of CCTBA on β-Si₃N₄(0001)", "what_changes": "how the surface is ended", "about": "These values are gathered from the members' own records, and the series may have further members that aren't given here. A pair of members is compared in the methods that have both. The methods disagree on it if two put it in opposite orders, each by more than any stated margin, and it's otherwise too close to tell if one is within that margin. Signs are counted likewise. A percentage is null where the mean size is within the margin. Agreement between methods doesn't show that they're right.", "quantities": [{"quantity": "adsorption energy, in eV", "methods_and_checks": ["Plane-wave PAW DFT, with one adsorbate in a periodic slab's cell. A learned potential proposed the poses, r²SCAN+rVV10 relaxed the best, and the other functionals took its lowest structure, which they relaxed again on metals and left as it was elsewhere, so another form may be lower in them. Each value is for the lowest structure found in which the adsorbate stays whole, counted from the clean slab and the free adsorbate, and is negative for binding. A member that reacted in every start, or in effect in its lowest structure, is missing. Reactions weren't searched for and no barrier was calculated, so a member with no remark on a lower product may be only metastable too. Members can also differ in their cell, as each one's coverage shows, and unlike surfaces in their slab's thickness and in how fully they're ended."], "members": [{"member": "bare β-Si₃N₄(0001)", "note": "0.7 per nm²; C bonded to the surface's N at 1.29 Å, with 4 Co–C bonds much stretched, with 1 Si–N bond of the slab opened; counted from a metastable form of the clean slab; the search also met a lower product of a reaction, at -7.51 eV in r²SCAN+rVV10; its class is unchecked against measurements; its own record has a doubt", "r²SCAN+rVV10": -7.49, "rev-vdW-DF2": -6.78, "RPBE-D3": -5.92, "HSE06-D3": -8.38, "ωB97M-V": -7.82}, {"member": "β-Si₃N₄(0001) with 6.0 F and 6.0 NH per nm²", "note": "0.7 per nm²; no bond to the surface; its class is unchecked against measurements", "r²SCAN+rVV10": -0.91, "rev-vdW-DF2": -0.73, "RPBE-D3": -0.78, "HSE06-D3": -0.91, "ωB97M-V": -0.95}, {"member": "β-Si₃N₄(0001) with 6.0 NH₂ and 6.0 NH per nm²", "note": "0.7 per nm²; no bond to the surface; its class is unchecked against measurements", "r²SCAN+rVV10": -0.89, "rev-vdW-DF2": -0.75, "RPBE-D3": -0.9, "HSE06-D3": -0.93, "ωB97M-V": -0.92}, {"member": "β-Si₃N₄(0001) with 6.0 OH and 6.0 NH per nm²", "note": "0.7 per nm²; no bond to the surface; counted from a metastable form of the clean slab; its class is unchecked against measurements", "r²SCAN+rVV10": -0.87, "rev-vdW-DF2": -0.67, "RPBE-D3": -0.73, "HSE06-D3": -0.88, "ωB97M-V": -0.97}], "agreement": {"margin": 0.05, "all methods": {"on_each_member's_sign": {"agree": 4, "disagree": 0}, "on_each_pair's_order": {"agree": 3, "disagree": 0, "too_close_to_tell": 3}}, "rev-vdW-DF2 against r²SCAN+rVV10": {"on_each_member's_sign": {"agree": 4, "disagree": 0}, "on_each_pair's_order": {"agree": 3, "disagree": 0, "too_close_to_tell": 3}, "mean_difference": 0.307, "mean_absolute_difference_as_percent_of_the_mean_size": 12.1, "mean_absolute_difference_in_changes_between_members_as_percent_of_their_mean_size": 8.7}, "RPBE-D3 against r²SCAN+rVV10": {"on_each_member's_sign": {"agree": 4, "disagree": 0}, "on_each_pair's_order": {"agree": 3, "disagree": 0, "too_close_to_tell": 3}, "mean_difference": 0.458, "mean_absolute_difference_as_percent_of_the_mean_size": 18.2, "mean_absolute_difference_in_changes_between_members_as_percent_of_their_mean_size": 23.9}, "HSE06-D3 against r²SCAN+rVV10": {"on_each_member's_sign": {"agree": 4, "disagree": 0}, "on_each_pair's_order": {"agree": 3, "disagree": 0, "too_close_to_tell": 3}, "mean_difference": -0.235, "mean_absolute_difference_as_percent_of_the_mean_size": 9.3, "mean_absolute_difference_in_changes_between_members_as_percent_of_their_mean_size": 13.6}, "ωB97M-V against r²SCAN+rVV10": {"on_each_member's_sign": {"agree": 4, "disagree": 0}, "on_each_pair's_order": {"agree": 3, "disagree": 0, "too_close_to_tell": 3}, "mean_difference": -0.125, "mean_absolute_difference_as_percent_of_the_mean_size": 4.9, "mean_absolute_difference_in_changes_between_members_as_percent_of_their_mean_size": 4.8}}}]}